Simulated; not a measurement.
{"formula": "Sr2SnO(PO4)2", "space_group": "C2/c", "property": "elastic stiffness", "method": {"name": "r²SCAN, from the stresses under strains of about 1% with the atoms relaxed, at 0 K", "program": "dft", "known_error": "In our tests of r²SCAN on semiconductors and insulators without moments, the bulk modulus was typically 6% from the measured one (167 crystals), and the shear modulus 4%, mostly too high (57)."}, "notes": ["The constants are the independent ones, in Voigt's notation, with x along a and y in the plane of a and b.", "The first three moduli are a polycrystal's, as Hill's means of Reuss's and Voigt's bounds, and they give the sound speeds and the Debye temperature. The hydrostatic bulk modulus is a single crystal's, in the limit of zero pressure. The minimum conductivity is Cahill's estimate of what vibrations alone would carry in the same solid fully disordered, at high temperature, and isn't the crystal's.", "An elastically stable crystal can still have unstable vibrations.", "The values leave out spin–orbit coupling.", "The remaining notes are on the crystal's structure and ground state.", "The gap in r²SCAN is typically 20 to 30% too narrow, by our tests."], "values": {"bulk_modulus_GPa": 105, "shear_modulus_GPa": 47.6, "young_modulus_GPa": 124, "poisson_ratio": 0.3, "elastically_stable": true, "elastic_constants_GPa": {"C11": 177, "C12": 61.7, "C13": 75.5, "C22": 234, "C23": 67.9, "C33": 142, "C44": 48.3, "C55": 68.5, "C66": 27.7, "C15": -11.1, "C25": 10.3, "C35": 26.6, "C46": 3.3}, "density_g_per_cm3": 4.68, "hydrostatic_bulk_modulus_GPa": 102, "bulk_modulus_bounds_GPa": [102, 107], "shear_modulus_bounds_GPa": [43.0, 52.1], "universal_anisotropy_index": 1.1, "bulk_over_shear_modulus": 2.2, "young_moduli_along_x_y_z_GPa": [124, 197, 89.6], "linear_compressibilities_along_x_y_z_per_TPa": [2.67, 2.23, 4.89], "longitudinal_sound_speed_km_per_s": 5.99, "transverse_sound_speed_km_per_s": 3.19, "mean_sound_speed_km_per_s": 3.56, "debye_temperature_K": 455, "minimum_lattice_thermal_conductivity_W_per_m_K": 1.3}, "structure": {"cell": {"a": 7.436, "b": 16.054, "c": 6.966, "beta": 121.38}, "sites": [["Sr", "4e", 0, 0.1251, 0.25], ["Sr", "4e", 0, 0.5398, 0.25], ["Sn", "4c", 0.25, 0.25, 0], ["P", "4e", 0, 0.337, 0.25], ["P", "4e", 0, 0.926, 0.25], ["O", "4e", 0, 0.6973, 0.25], ["O", "8f", 0.1091, 0.1324, 0.9617], ["O", "8f", 0.1113, 0.3923, 0.4586], ["O", "8f", 0.1574, 0.2765, 0.2347], ["O", "8f", 0.1688, 0.0212, 0.7497]], "relaxed_in": "r²SCAN", "starting_structure": "a guess, made by putting other elements into another crystal's structure, and relaxing or resizing it with learned potentials"}, "ground_state": {"method": "r²SCAN", "program": "dft", "energy_above_hull_meV_per_atom": 0, "magnetic_order": "none"}, "run_times": {"this_property": ["r²SCAN relaxation in a fixed cell for the elastic constants, 9 runs (28 atoms, 60 k-points): from 7 s (2 steps) to 29 s (6 steps) on 16 vCPUs (AMD EPYC), summing to 3.2 min."]}}